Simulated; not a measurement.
{"series": "Local modes of La_Zr–H_i(-2) across hosts", "what_changes": "the host", "about": "These values are gathered from the members' own records, and the series may have further members that aren't given here. A pair of members is compared in the methods that have both. The methods disagree on it if two put it in opposite orders, each by more than any stated margin, and it's otherwise too close to tell if one is within that margin. Signs are counted likewise. A percentage is null where the mean size is within the margin. Agreement between methods doesn't show that they're right.", "quantities": [{"quantity": "the harmonic wavenumber of the highest local vibrational mode of the defect's light atoms and their neighbours, in cm⁻¹", "methods_and_checks": ["Plane-wave PAW DFT in VASP, by finite displacements, in cells of 64 to 224 sites. Each method relaxes the defect itself, on one fixed lattice. A mode counts as local only outside the host's phonon bands, so a defect with none may still vibrate faster than one whose mode lies in a gap between them. Another method's value is for the mode that is highest in r²SCAN, though it may not be that method's own highest. It's r²SCAN's value times their ratio, which may be from a smaller cell or fewer k-points. A small v is a vacancy. For modes of H, r²SCAN passed a check against 43 measured lines, mostly stretches, in Si, Ge, III–V and II–VI compounds and oxides. Taking the anharmonic fundamental where one is given, it was 3.3% off on average and 12% at worst, and its changes between defects in one host were 15% off, with the right sign in all 61 that were over 3%. Ten of those stretches have only a harmonic value, which was 5% too high on average. With the same anharmonic shifts, HSE06 was about 4% off (mostly too high), PBEsol 6% (mostly too low) and RPBE 3%."], "members": [{"member": "Hf₀.₅Zr₀.₅O₂ in hafnia's polar orthorhombic form, with Hf and Zr in alternate (001) planes", "note": "In r²SCAN it lies 82% above the host's phonon bands. The light atom with the largest share is H (98%), which is nearest to Hf at 2.04 Å and Zr at 2.11 Å.", "r²SCAN": 1428.0, "HSE06": 1445.0, "PBEsol": 1390.0, "RPBE": 1439.0}, {"member": "monoclinic ZrO₂", "note": "In r²SCAN it lies 62% above the host's phonon bands. The light atom with the largest share is H (97%), which is nearest to Zr at 2.07 Å and Zr at 2.10 Å.", "r²SCAN": 1307.0, "HSE06": 1318.0, "PBEsol": 1245.0, "RPBE": 1296.0}], "agreement": {"margin": 10.0, "all methods": {"on_each_member's_sign": {"agree": 2, "disagree": 0}, "on_each_pair's_order": {"agree": 1, "disagree": 0}}, "HSE06 against r²SCAN": {"on_each_member's_sign": {"agree": 2, "disagree": 0}, "on_each_pair's_order": {"agree": 1, "disagree": 0}, "mean_difference": 14.0, "mean_absolute_difference_as_percent_of_the_mean_size": 1.0, "mean_absolute_difference_in_changes_between_members_as_percent_of_their_mean_size": 5.0}, "PBEsol against r²SCAN": {"on_each_member's_sign": {"agree": 2, "disagree": 0}, "on_each_pair's_order": {"agree": 1, "disagree": 0}, "mean_difference": -50.0, "mean_absolute_difference_as_percent_of_the_mean_size": 3.7, "mean_absolute_difference_in_changes_between_members_as_percent_of_their_mean_size": 19.8}, "RPBE against r²SCAN": {"on_each_member's_sign": {"agree": 2, "disagree": 0}, "on_each_pair's_order": {"agree": 1, "disagree": 0}, "mean_difference": 0.0, "mean_absolute_difference_as_percent_of_the_mean_size": 0.8, "mean_absolute_difference_in_changes_between_members_as_percent_of_their_mean_size": 18.2}}}]}